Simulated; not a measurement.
{"property": "energy of slip along a plane", "host": "CoAl", "host_structure": "B2", "slip": "slip by [0 0 1] on (1 1 0)", "condition": "−3% of normal strain", "series": ["The slip by [0 0 1] on (1 1 0) in B2 CoAl, by normal strain"], "definition": "It's the generalised stacking-fault energy: the excess over the perfect crystal, for each unit of area, as the crystal above a plane slips on that below. Its highest value is the unstable fault energy, and isn't a dislocation's Peierls barrier. On the straight path the atoms and the cell relax only along the normal. Its second half mirrors its first. On the free path they also relax sideways, at right angles to the vector. No atom relaxes along the vector, and the plane keeps its smallest cell, so a lower route may exist. The strain lies along the normal, with the plane's lattice held. Every functional's energy is at r²SCAN's constant normal stress, and counts the work done against that, which is most of the strain's effect, so their agreement on it says little.", "method": "r²SCAN, with plane waves and PAW, in a leaning periodic cell of 22 atoms with no vacuum, and one slip plane in its 21 Å. The learned potential PET-MAD mapped 121 shifts, up to 1.0 Å to either side of the straight path, in the unstrained neutral crystal. Its lowest route gave the free path's starts. The plane waves faded out smoothly about a cutoff of 510 eV, with Gaussian smearing of 0.2 eV, and energies are taken to zero width. It was relaxed on 12×8×2 (generalised) k-points, and its energy is on 20×14×2 (generalised). r²SCAN gives the perfect crystal a moment of up to 0.16 μB an atom, though it isn't a magnet, so every run was without spin. PBEsol, RPBE and LDA repeated the highest points as single points on r²SCAN's structures, at 390, 390 and 390 eV. The structures were scaled by 1.000 for PBEsol, 1.018 for RPBE and 0.989 for LDA, which brings the pure host to that functional's own volume. There is no spin–orbit coupling, and no vibration or temperature. Neighbours are listed out to 2.98 Å, or to 1.22 times the nearest one's distance if that is more.", "known_errors": "The energy of slip hasn't been checked against measurements. Cells half as long again moved six curves' tops by 0.3% on average. A search on a wider grid, with about four times the points, found no lower unbroken path for any of 20 curves drawn at random. The effect of strain or of carriers hasn't been checked against measurements.", "geometry_r2SCAN": {"vector_in_the_printed_cells_ang": [-2.823, 0.0, 0.0], "its_length_ang": 2.823, "gap_between_the_atomic_planes_ang": 1.937}, "straight_path": {"highest_energy_mJ_per_m2": {"r2SCAN": 2657, "PBEsol": 2417, "RPBE": 2199, "LDA": 2464}, "agreement": "The methods agree on the sign. They span 458, or 19% of their mean size.", "its_share_of_the_vector": 0.5, "steepest_slope_r2SCAN_GPa": 29.54, "curve_r2SCAN": {"share_of_the_vector": [0.1, 0.2, 0.3, 0.4, 0.5], "energy_mJ_per_m2": [350, 1126, 1910, 2459, 2657], "restoring_stress_GPa": [22.71, 29.46, 24.33, 13.52, 0.0], "expansion_along_the_normal_ang": [0.04, 0.14, 0.23, 0.29, 0.32], "shortest_distance_across_the_plane_ang": ["Co–Al 2.28", "Al–Co 2.25", "Co–Al 2.26", "Al–Co 2.28", "Al–Co 2.29"]}, "at_the_highest_point_r2SCAN": {"on_the_coarser_mesh_mJ_per_m2": 2654, "nearest_inequivalent_atoms": [{"element": "Co", "height_ang": -3.04, "neighbours_ang": "2 Al at 2.367, 2 Al at 2.387, 4 Al at 2.445, 2 Co at 2.768, 2 Co at 2.809, 2 Co at 2.823", "bader_charge_e": -2.29}, {"element": "Al", "height_ang": -3.01, "neighbours_ang": "2 Co at 2.399, 2 Co at 2.410, 4 Co at 2.445, 2 Al at 2.731, 2 Al at 2.799, 2 Al at 2.823", "bader_charge_e": 2.17}, {"element": "Al", "height_ang": -1.14, "neighbours_ang": "1 Co at 2.286, 2 Co at 2.367, 4 Co at 2.446, 2 Al at 2.731, 2 Al at 2.823", "bader_charge_e": 1.94}, {"element": "Co", "height_ang": -1.07, "neighbours_ang": "1 Al at 2.286, 2 Al at 2.399, 4 Al at 2.446, 2 Co at 2.809, 2 Co at 2.823", "bader_charge_e": -1.86}, {"element": "Al", "height_ang": 1.22, "neighbours_ang": "1 Co at 2.286, 2 Co at 2.367, 4 Co at 2.446, 2 Al at 2.731, 2 Al at 2.823", "bader_charge_e": 1.94}, {"element": "Al", "height_ang": 3.08, "neighbours_ang": "2 Co at 2.399, 2 Co at 2.410, 4 Co at 2.445, 2 Al at 2.731, 2 Al at 2.798, 2 Al at 2.823", "bader_charge_e": 2.17}], "cell_ang": [[2.823, 0.0, 0.0], [0.0, 3.993, 0.0], [-1.412, -1.996, 21.621]], "atoms_ang": ["Co 0.000 1.996 0.941", "Al 1.412 0.000 0.941", "Co 0.000 0.000 2.876", "Al 1.412 1.996 2.880", "Co 0.000 1.996 4.817", "Al 1.412 0.000 4.810", "Co 0.000 0.000 6.734", "Al 1.412 1.996 6.771", "Co 0.000 1.996 8.710", "Al 1.412 0.000 8.634", "Co 1.412 0.000 10.919", "Al 0.000 1.996 10.996", "Co 1.412 1.996 12.895", "Al 0.000 0.000 12.858", "Co 1.412 0.000 14.812", "Al 0.000 1.996 14.820", "Co 1.412 1.996 16.754", "Al 0.000 0.000 16.750", "Co 1.412 0.000 18.688", "Al 0.000 1.996 18.689", "Co 1.412 1.996 20.625", "Al 0.000 0.000 20.625"]}}, "free_path": "It leapt 1.0 Å sideways between two points, past a ridge that wasn't calculated, so it gives no barrier.", "perfect_crystal_r2SCAN": {"space_group": "Pm-3m (221)", "unstrained_cell_to_which_the_indices_refer": {"a_ang": 2.823, "b_ang": 2.823, "c_ang": 2.823, "alpha": 90.0, "beta": 90.0, "gamma": 90.0}, "bulk_modulus_at_fixed_shape_and_sites_GPa": 198, "stress_xx_yy_zz_GPa_tension_positive": [-4.5, -2.3, -13.0], "atoms": [{"element": "Co", "neighbours_ang": "4 Al at 2.397, 4 Al at 2.445, 4 Co at 2.781, 2 Co at 2.823", "bader_charge_e": -2.17}, {"element": "Al", "neighbours_ang": "4 Co at 2.397, 4 Co at 2.445, 4 Al at 2.781, 2 Al at 2.823", "bader_charge_e": 2.17}]}, "run_times": ["r²SCAN relaxation of the perfect crystal, in the DFT code (2 atoms): 21 s on 8 vCPUs (AMD EPYC).", "a search of paths of slip on the learned potential PET-MAD (14 atoms): 35 s on 16 vCPUs (AMD EPYC).", "r²SCAN single points of the perfect crystal, in the DFT code (22 atoms): 185 s on 8 vCPUs (Intel Xeon).", "r²SCAN relaxations and single points along a slip, in the DFT code, 3 runs (22 atoms): 713 to 2,792 s each on 16 vCPUs (AMD EPYC, Intel Xeon).", "PBEsol search for the perfect crystal's volume, in the DFT code (2 atoms): 4 s on 8 vCPUs (AMD EPYC).", "PBEsol single points on r²SCAN's structures, in the DFT code (22 atoms): 56 s on 16 vCPUs (AMD EPYC 9755).", "RPBE search for the perfect crystal's volume, in the DFT code (2 atoms): 7 s on 8 vCPUs (AMD EPYC).", "RPBE single points on r²SCAN's structures, in the DFT code (22 atoms): 41 s on 16 vCPUs (Intel Xeon).", "LDA search for the perfect crystal's volume, in the DFT code (2 atoms): 5 s on 8 vCPUs (AMD EPYC).", "LDA single points on r²SCAN's structures, in the DFT code (22 atoms): 58 s on 16 vCPUs (Intel Xeon)."]}